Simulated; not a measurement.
{"formula": "Sc4In3Sn", "space_group": "Pmm2", "property": "plasma frequency and Fermi velocity", "method": {"name": "r²SCAN", "program": "The DFT code and BoltzTraP2 26.3.1", "known_error": "In our tests on 28 metals, its plasma frequencies missed the measured ones by 13% in the median and were mostly too high, most of all in the magnets Fe and FeSn, at 1.7 and 2.6 times the measured."}, "notes": ["BoltzTraP2 interpolated the bands from 1248 irreducible k-points. The sums over the Fermi surface are at 300 K, without spin–orbit coupling. The plasma frequency is Drude's, unscreened. All electrons are taken to have one mean free path λ, which isn't calculated. Correlations that make electrons heavier are left out."], "structure": {"cell": {"a": 4.133, "b": 4.325, "c": 10.801}, "sites": [["Sc", "1a", 0, 0, 0], ["Sc", "1b", 0, 0.5, 0.5019], ["Sc", "1c", 0.5, 0, 0.2632], ["Sc", "1d", 0.5, 0.5, 0.7637], ["In", "1a", 0, 0, 0.7249], ["In", "1b", 0, 0.5, 0.2276], ["In", "1c", 0.5, 0, 0.5401], ["Sn", "1d", 0.5, 0.5, 0.0387]], "relaxed_in": "r²SCAN", "starting_structure": "a guess, made by putting other elements into a known structure and scaling its cell"}, "values": {"plasma_frequency_eV": 3.09, "rms_fermi_velocity_1e5_m_per_s": 3.23, "resistivity_times_mean_free_path_1e-16_ohm_m2": 17.5, "lowest_plasma_frequency_eV": 2.47, "highest_plasma_frequency_eV": 3.84, "resistivity_times_mean_free_path_along_best_axis_1e-16_ohm_m2": 10.9, "resistivity_times_mean_free_path_along_worst_axis_1e-16_ohm_m2": 27.2}, "ground_state": {"method": "r²SCAN", "program": "dft", "energy_above_hull_meV_per_atom": 96, "magnetic_order": "none"}, "notes_on_the_results": {"notes": ["The plasma frequency is 3.84 eV along a, 2.77 along b and 2.47 along c, with a root mean square of 3.09. On their own k-mesh, these sums have 0.84 states per eV and atom at the Fermi level.", "The resistivity times λ is 10.9 × 10⁻¹⁶ Ω m² along a, 23.3 along b and 27.2 along c, with a harmonic mean of 17.5."]}, "run_times": {"this_property": ["r²SCAN single point with band energies (8 atoms, 240 k-points, bands at 82 k-points): 30 s on 4 vCPUs (AMD EPYC).", "r²SCAN single point with band energies, 6 runs (8 atoms, 240 k-points): from 14 s (bands at 198 k-points) to 32 s (bands at 1,248 k-points) on 16 vCPUs (AMD EPYC), summing to 2.2 min.", "BoltzTraP2, band interpolation and Boltzmann transport, 4 runs (8 atoms, 9 bands): from 3 s (82 irreducible k-points) to 10 s (1,248 irreducible k-points) on 4 vCPUs (AMD EPYC), summing to 19 s.", "Together these used 39 vCPU-minutes."]}}